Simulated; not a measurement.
{"material": "amorphous Si₇₄Ta₂₆ oxynitride with 14% N", "family": "silicate, aluminate and oxynitride glasses", "design": {"Al": 0, "Mg": 0, "Sr": 0, "La": 0, "Y": 0, "Sc": 0, "Ta": 26, "Ti": 0, "nitrogen": 14}, "nominal_atomic_percent": {"Si": 24.74, "Ta": 8.69, "O": 57.24, "N": 9.32}, "method": "One small cell of this glass, which a learned potential quenched from the melt. r²SCAN in the DFT code relaxed the atoms without spin, in a cell whose volume the potential had set, and HSE06 was run on the result. A gap lies between a cell's highest filled and lowest empty levels at Γ, so tail and defect states count. The formation energy is from the elements' crystals and O₂ and N₂ molecules, with no correction. The quench is many orders of magnitude faster than any real melt's, and the glass has no hydrogen or pores, so a deposited film may be denser or lighter. This composition may crystallise, unmix or lose nitrogen when it is really melted.", "check_against_measurements": "None of these values has been checked against measurements.", "atoms_in_the_cell": {"N": 7, "O": 45, "Si": 19, "Ta": 7}, "shows_crystalline_order": false, "formation_energy_ev_per_atom": -2.592, "r2scan_gap_ev": 1.669, "hse06_gap_ev": 2.753, "relaxation": {"converged": true, "steps": 10, "energy_change_ev": -0.205, "largest_force_left_ev_per_angstrom": 0.057}, "structure_from_the_learned_potential": {"cubic_cell_side_angstrom": 10.557, "positions_angstrom": {"N": [[0.698, 1.766, 2.919], [3.343, 3.251, 2.188], [7.743, 9.346, 7.012], [8.897, 1.51, 4.773], [2.914, 5.227, 0.18], [0.926, 2.024, 9.177], [6.034, 2.0, 2.481]], "O": [[6.381, 1.006, 6.042], [6.626, 7.105, 0.591], [3.613, 3.043, 9.811], [7.885, 7.403, 3.024], [7.865, 8.962, 9.737], [5.518, 6.435, 3.077], [6.656, 10.142, 3.819], [2.039, 7.307, 1.841], [10.119, 6.567, 4.142], [7.069, 3.47, 5.662], [8.832, 3.027, 2.464], [9.914, 8.393, 8.314], [1.956, 7.154, 7.225], [1.122, 5.196, 5.743], [10.225, 4.222, 9.116], [1.494, 0.526, 5.284], [1.023, 4.476, 3.282], [2.849, 0.309, 10.392], [8.042, 6.916, 5.737], [5.685, 7.819, 5.906], [5.525, 4.037, 0.69], [7.499, 5.082, 1.93], [3.681, 5.754, 5.792], [3.403, 0.968, 3.373], [0.774, 6.582, 10.001], [6.202, 10.258, 1.173], [2.709, 7.988, 9.943], [1.615, 9.737, 2.9], [1.02, 3.521, 0.855], [1.443, 9.894, 8.476], [8.508, 0.584, 2.292], [9.014, 2.736, 7.209], [5.298, 1.057, 9.616], [2.374, 4.641, 7.958], [3.925, 9.144, 1.683], [9.025, 9.068, 4.62], [5.248, 8.701, 9.596], [3.208, 1.256, 8.003], [8.154, 2.743, 10.343], [6.831, 7.089, 8.269], [9.491, 4.152, 4.958], [3.328, 8.036, 4.001], [9.176, 0.456, 8.737], [5.186, 2.847, 7.48], [4.722, 2.784, 4.747]], "Si": [[0.147, 5.089, 4.486], [6.852, 0.45, 2.439], [4.419, 2.074, 8.698], [5.779, 2.516, 5.974], [8.698, 9.49, 8.446], [6.883, 6.549, 2.099], [8.632, 2.989, 5.639], [9.494, 1.682, 3.108], [1.527, 3.219, 2.36], [2.688, 8.609, 2.568], [6.665, 7.886, 9.716], [2.034, 0.74, 9.013], [7.109, 7.755, 6.792], [3.911, 3.958, 0.677], [2.3, 5.63, 6.705], [2.195, 6.724, 0.327], [8.802, 7.479, 4.373], [4.391, 2.255, 3.207], [1.793, 0.601, 3.767]], "Ta": [[1.189, 8.037, 8.679], [9.509, 2.351, 8.963], [1.461, 3.965, 9.584], [7.23, 3.297, 1.384], [4.606, 10.066, 0.13], [4.616, 6.928, 4.671], [7.826, 10.462, 5.286]]}}, "structure_relaxed_by_dft": {"cubic_cell_side_angstrom": 10.557, "positions_angstrom": {"N": [[0.704, 1.756, 2.953], [3.338, 3.22, 2.193], [7.77, 9.331, 7.035], [8.877, 1.501, 4.779], [2.951, 5.236, 0.162], [0.926, 2.038, 9.159], [6.044, 1.985, 2.477]], "O": [[6.432, 1.025, 6.059], [6.549, 7.091, 0.582], [3.585, 3.051, 9.81], [7.807, 7.443, 3.0], [7.882, 8.92, 9.768], [5.486, 6.404, 3.098], [6.636, 10.148, 3.835], [2.074, 7.308, 1.83], [10.026, 6.529, 4.056], [7.083, 3.482, 5.683], [8.815, 3.014, 2.501], [9.945, 8.381, 8.367], [2.04, 7.197, 7.195], [1.127, 5.322, 5.67], [10.196, 4.186, 9.176], [1.415, 0.428, 5.314], [1.005, 4.469, 3.252], [2.876, 0.329, 10.374], [7.995, 6.913, 5.709], [5.677, 7.864, 5.907], [5.526, 3.989, 0.713], [7.494, 5.089, 1.938], [3.693, 5.745, 5.744], [3.391, 0.957, 3.44], [0.867, 6.538, 9.937], [6.221, 10.239, 1.18], [2.712, 8.048, 9.964], [1.597, 9.737, 2.893], [1.038, 3.52, 0.849], [1.482, 9.902, 8.463], [8.522, 0.56, 2.312], [9.02, 2.702, 7.224], [5.298, 1.085, 9.617], [2.294, 4.662, 7.912], [3.925, 9.165, 1.661], [8.998, 9.05, 4.598], [5.255, 8.734, 9.562], [3.216, 1.273, 7.983], [8.148, 2.691, 10.381], [6.808, 7.086, 8.263], [9.529, 4.125, 4.999], [3.358, 8.097, 3.99], [9.177, 0.433, 8.78], [5.196, 2.857, 7.487], [4.745, 2.762, 4.756]], "Si": [[0.128, 5.095, 4.443], [6.872, 0.437, 2.449], [4.413, 2.09, 8.696], [5.792, 2.516, 5.99], [8.719, 9.468, 8.476], [6.835, 6.539, 2.091], [8.636, 2.979, 5.664], [9.51, 1.672, 3.116], [1.52, 3.194, 2.355], [2.68, 8.642, 2.535], [6.647, 7.893, 9.713], [2.057, 0.757, 9.004], [7.108, 7.77, 6.794], [3.909, 3.949, 0.684], [2.3, 5.663, 6.669], [2.246, 6.736, 0.31], [8.751, 7.477, 4.338], [4.389, 2.22, 3.222], [1.772, 0.568, 3.827]], "Ta": [[1.24, 8.053, 8.653], [9.524, 2.343, 8.983], [1.459, 4.017, 9.594], [7.238, 3.291, 1.398], [4.623, 10.096, 0.122], [4.611, 6.973, 4.67], [7.83, 10.463, 5.288]]}}, "run_times": ["a learned potential's quench at 7 K/ps in LAMMPS, 4 melts to a run, 4 runs (398 to 401 atoms): 3,220 to 4,746 s each on 4 vCPUs (AMD EPYC, Intel Xeon).", "a learned potential's quench of 6 small cells in LAMMPS (78 atoms): 164 s on 4 vCPUs (AMD EPYC).", "r²SCAN relaxation, 6 runs (78 to 80 atoms): 41 to 112 s each on 16 vCPUs (AMD EPYC).", "r²SCAN single point, 6 runs (78 to 80 atoms): 7 to 12 s each on 16 vCPUs (AMD EPYC, Intel Xeon).", "HSE06 single point, 6 runs (78 to 80 atoms): 13 to 27 s each on 16 vCPUs (AMD EPYC, Intel Xeon)."]}